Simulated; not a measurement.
{"series": "On bare MgO(100), one Mg atom takes 2 Cl and then one PMe₃ after another", "what_changes": "their number", "about": "These values are gathered from the members' own records, and the series may have further members that aren't given here. A pair of members is compared in the methods that have both. The methods disagree on it if two put it in opposite orders, each by more than any stated margin, and it's otherwise too close to tell if one is within that margin. Signs are counted likewise. A percentage is null where the mean size is within the margin. Agreement between methods doesn't show that they're right.", "quantities": [{"quantity": "the energy to take up the last ligand, in eV", "methods_and_checks": ["A model of a step in thermal atomic layer etching. Materials and reagents are varied systematically, so this pair needn't be a known or workable etch. Each value is the energy of its equation's right side less the left, so a large positive one is a very unfavourable step. What isn't in square brackets is a gas. Each gas is the one written molecule, though some would condense or form dimers, as those of Al and Ga do strongly. Plane-wave PAW DFT, with no zero-point terms. Learned potentials proposed the structures, r²SCAN+rVV10 converged them, and any other method is a single point on those. RPBE has no dispersion term, so can put a state that dispersion binds, as it does a large adsorbed molecule, far too high. This sort of step hasn't been checked against measurements on surfaces. With two or more ligands on the atom, one search alone can miss a far lower form. "], "members": [{"member": "1", "note": "[Mg with 2 Cl, 2 H] + PMe₃ → [Mg with 2 Cl and 1 PMe₃, 2 H]. PMe₃ is trimethylphosphine. By a learned potential, the surface with 2 Cl and 1 PMe₃ on its Mg atom and 2 H on its O atoms is metastable by about 0.4 eV.", "r²SCAN+rVV10": -0.89, "HSE06-D3(BJ)": -1.1, "rev-vdW-DF2": -0.74, "RPBE": 0.1, "ωB97M-V": -0.91}, {"member": "2", "note": "[Mg with 2 Cl and 1 PMe₃, 2 H] + PMe₃ → [Mg with 2 Cl and 2 PMe₃, 2 H]. With 2 Cl and 2 PMe₃, the Mg atom has moved 2.9 Å from its site, and is already partly removed. PMe₃ is trimethylphosphine. By a learned potential, the surface with 2 Cl and 2 PMe₃ on its Mg atom and 2 H on its O atoms is metastable by about 0.7 eV.", "r²SCAN+rVV10": -0.58, "HSE06-D3(BJ)": -0.67, "rev-vdW-DF2": -0.47, "RPBE": 0.32, "ωB97M-V": -0.66}], "agreement": {"margin": 0.03, "all methods but RPBE": {"on_each_member's_sign": {"agree": 2, "disagree": 0}, "on_each_pair's_order": {"agree": 1, "disagree": 0}}, "all methods": {"on_each_member's_sign": {"agree": 0, "disagree": 2}, "on_each_pair's_order": {"agree": 1, "disagree": 0}}, "HSE06-D3(BJ) against r²SCAN+rVV10": {"on_each_member's_sign": {"agree": 2, "disagree": 0}, "on_each_pair's_order": {"agree": 1, "disagree": 0}, "mean_difference": -0.15, "mean_absolute_difference_as_percent_of_the_mean_size": 20.4, "mean_absolute_difference_in_changes_between_members_as_percent_of_their_mean_size": 38.7}, "rev-vdW-DF2 against r²SCAN+rVV10": {"on_each_member's_sign": {"agree": 2, "disagree": 0}, "on_each_pair's_order": {"agree": 1, "disagree": 0}, "mean_difference": 0.13, "mean_absolute_difference_as_percent_of_the_mean_size": 17.7, "mean_absolute_difference_in_changes_between_members_as_percent_of_their_mean_size": 12.9}, "ωB97M-V against r²SCAN+rVV10": {"on_each_member's_sign": {"agree": 2, "disagree": 0}, "on_each_pair's_order": {"agree": 1, "disagree": 0}, "mean_difference": -0.05, "mean_absolute_difference_as_percent_of_the_mean_size": 6.8, "mean_absolute_difference_in_changes_between_members_as_percent_of_their_mean_size": 19.4}, "RPBE against r²SCAN+rVV10": {"on_each_member's_sign": {"agree": 0, "disagree": 2}, "on_each_pair's_order": {"agree": 1, "disagree": 0}, "mean_difference": 0.945, "mean_absolute_difference_as_percent_of_the_mean_size": 128.6, "mean_absolute_difference_in_changes_between_members_as_percent_of_their_mean_size": 29.0}}}, {"quantity": "the energy for the atom to leave with its ligands, in eV", "methods_and_checks": ["A model of a step in thermal atomic layer etching. Materials and reagents are varied systematically, so this pair needn't be a known or workable etch. Each value is the energy of its equation's right side less the left, so a large positive one is a very unfavourable step. What isn't in square brackets is a gas. Each gas is the one written molecule, though some would condense or form dimers, as those of Al and Ga do strongly. Plane-wave PAW DFT, with no zero-point terms. Learned potentials proposed the structures, r²SCAN+rVV10 converged them, and any other method is a single point on those. RPBE has no dispersion term, so can put a state that dispersion binds, as it does a large adsorbed molecule, far too high. This sort of step hasn't been checked against measurements on surfaces. With two or more ligands on the atom, one search alone can miss a far lower form. "], "members": [{"member": "1", "note": "[Mg with 2 Cl and 1 PMe₃, 2 H] → [vacancy, 2 H] + MgCl₂(PMe₃). By a learned potential, the surface with 2 Cl and 1 PMe₃ on its Mg atom and 2 H on its O atoms is metastable by about 0.4 eV.", "r²SCAN+rVV10": 3.13, "HSE06-D3(BJ)": 3.72, "rev-vdW-DF2": 2.7, "RPBE": 1.16, "ωB97M-V": 3.15}, {"member": "2", "note": "[Mg with 2 Cl and 2 PMe₃, 2 H] → [vacancy, 2 H] + MgCl₂(PMe₃)₂. With 2 Cl and 2 PMe₃, the Mg atom has moved 2.9 Å from its site, and is already partly removed. By a learned potential, the surface with 2 Cl and 2 PMe₃ on its Mg atom and 2 H on its O atoms is metastable by about 0.7 eV.", "r²SCAN+rVV10": 2.73, "HSE06-D3(BJ)": 3.36, "rev-vdW-DF2": 2.29, "RPBE": 0.24, "ωB97M-V": 2.89}], "agreement": {"margin": 0.03, "all methods but RPBE": {"on_each_member's_sign": {"agree": 2, "disagree": 0}, "on_each_pair's_order": {"agree": 1, "disagree": 0}}, "all methods": {"on_each_member's_sign": {"agree": 2, "disagree": 0}, "on_each_pair's_order": {"agree": 1, "disagree": 0}}, "HSE06-D3(BJ) against r²SCAN+rVV10": {"on_each_member's_sign": {"agree": 2, "disagree": 0}, "on_each_pair's_order": {"agree": 1, "disagree": 0}, "mean_difference": 0.61, "mean_absolute_difference_as_percent_of_the_mean_size": 20.8, "mean_absolute_difference_in_changes_between_members_as_percent_of_their_mean_size": 10.0}, "rev-vdW-DF2 against r²SCAN+rVV10": {"on_each_member's_sign": {"agree": 2, "disagree": 0}, "on_each_pair's_order": {"agree": 1, "disagree": 0}, "mean_difference": -0.435, "mean_absolute_difference_as_percent_of_the_mean_size": 14.8, "mean_absolute_difference_in_changes_between_members_as_percent_of_their_mean_size": 2.5}, "ωB97M-V against r²SCAN+rVV10": {"on_each_member's_sign": {"agree": 2, "disagree": 0}, "on_each_pair's_order": {"agree": 1, "disagree": 0}, "mean_difference": 0.09, "mean_absolute_difference_as_percent_of_the_mean_size": 3.1, "mean_absolute_difference_in_changes_between_members_as_percent_of_their_mean_size": 35.0}, "RPBE against r²SCAN+rVV10": {"on_each_member's_sign": {"agree": 2, "disagree": 0}, "on_each_pair's_order": {"agree": 1, "disagree": 0}, "mean_difference": -2.23, "mean_absolute_difference_as_percent_of_the_mean_size": 76.1, "mean_absolute_difference_in_changes_between_members_as_percent_of_their_mean_size": 130.0}}}, {"quantity": "the energy of the whole removal from this site, in eV", "methods_and_checks": ["A model of a step in thermal atomic layer etching. Materials and reagents are varied systematically, so this pair needn't be a known or workable etch. Each value is the energy of its equation's right side less the left, so a large positive one is a very unfavourable step. What isn't in square brackets is a gas. Each gas is the one written molecule, though some would condense or form dimers, as those of Al and Ga do strongly. Plane-wave PAW DFT, with no zero-point terms. Learned potentials proposed the structures, r²SCAN+rVV10 converged them, and any other method is a single point on those. RPBE has no dispersion term, so can put a state that dispersion binds, as it does a large adsorbed molecule, far too high. This sort of step hasn't been checked against measurements on surfaces. With two or more ligands on the atom, one search alone can miss a far lower form. "], "members": [{"member": "1", "note": "[surface] + 2 HCl + PMe₃ → [vacancy, 2 H] + MgCl₂(PMe₃).", "r²SCAN+rVV10": -0.13, "HSE06-D3(BJ)": 0.06, "rev-vdW-DF2": -0.02, "RPBE": -0.08, "ωB97M-V": -0.01}, {"member": "2", "note": "[surface] + 2 HCl + 2 PMe₃ → [vacancy, 2 H] + MgCl₂(PMe₃)₂.", "r²SCAN+rVV10": -1.11, "HSE06-D3(BJ)": -0.97, "rev-vdW-DF2": -0.89, "RPBE": -0.68, "ωB97M-V": -0.94}], "agreement": {"margin": 0.03, "all methods but RPBE": {"on_each_member's_sign": {"agree": 1, "disagree": 1}, "on_each_pair's_order": {"agree": 1, "disagree": 0}}, "all methods": {"on_each_member's_sign": {"agree": 1, "disagree": 1}, "on_each_pair's_order": {"agree": 1, "disagree": 0}}, "HSE06-D3(BJ) against r²SCAN+rVV10": {"on_each_member's_sign": {"agree": 1, "disagree": 1}, "on_each_pair's_order": {"agree": 1, "disagree": 0}, "mean_difference": 0.165, "mean_absolute_difference_as_percent_of_the_mean_size": 26.6, "mean_absolute_difference_in_changes_between_members_as_percent_of_their_mean_size": 5.1}, "rev-vdW-DF2 against r²SCAN+rVV10": {"on_each_member's_sign": {"agree": 1, "disagree": 0, "too_close_to_tell": 1}, "on_each_pair's_order": {"agree": 1, "disagree": 0}, "mean_difference": 0.165, "mean_absolute_difference_as_percent_of_the_mean_size": 26.6, "mean_absolute_difference_in_changes_between_members_as_percent_of_their_mean_size": 11.2}, "ωB97M-V against r²SCAN+rVV10": {"on_each_member's_sign": {"agree": 1, "disagree": 0, "too_close_to_tell": 1}, "on_each_pair's_order": {"agree": 1, "disagree": 0}, "mean_difference": 0.145, "mean_absolute_difference_as_percent_of_the_mean_size": 23.4, "mean_absolute_difference_in_changes_between_members_as_percent_of_their_mean_size": 5.1}, "RPBE against r²SCAN+rVV10": {"on_each_member's_sign": {"agree": 2, "disagree": 0}, "on_each_pair's_order": {"agree": 1, "disagree": 0}, "mean_difference": 0.24, "mean_absolute_difference_as_percent_of_the_mean_size": 38.7, "mean_absolute_difference_in_changes_between_members_as_percent_of_their_mean_size": 38.8}}}, {"quantity": "the energy of the whole removal from the bulk crystal, in eV", "methods_and_checks": ["A model of a step in thermal atomic layer etching. Materials and reagents are varied systematically, so this pair needn't be a known or workable etch. Each value is the energy of its equation's right side less the left, so a large positive one is a very unfavourable step. What isn't in square brackets is a gas. Each gas is the one written molecule, though some would condense or form dimers, as those of Al and Ga do strongly. Plane-wave PAW DFT, with no zero-point terms. Learned potentials proposed the structures, r²SCAN+rVV10 converged them, and any other method is a single point on those. RPBE has no dispersion term, so can put a state that dispersion binds, as it does a large adsorbed molecule, far too high. This sort of step hasn't been checked against measurements on surfaces. With two or more ligands on the atom, one search alone can miss a far lower form. "], "members": [{"member": "1", "note": "[Mg's share of the crystal] + 2 HCl + PMe₃ → MgCl₂(PMe₃) + H₂O.", "r²SCAN+rVV10": 0.32, "HSE06-D3(BJ)": 0.42, "rev-vdW-DF2": 0.24, "RPBE": -0.3, "ωB97M-V": 0.37}, {"member": "2", "note": "[Mg's share of the crystal] + 2 HCl + 2 PMe₃ → MgCl₂(PMe₃)₂ + H₂O.", "r²SCAN+rVV10": -0.66, "HSE06-D3(BJ)": -0.61, "rev-vdW-DF2": -0.63, "RPBE": -0.9, "ωB97M-V": -0.55}], "agreement": {"margin": 0.03, "all methods but RPBE": {"on_each_member's_sign": {"agree": 2, "disagree": 0}, "on_each_pair's_order": {"agree": 1, "disagree": 0}}, "all methods": {"on_each_member's_sign": {"agree": 1, "disagree": 1}, "on_each_pair's_order": {"agree": 1, "disagree": 0}}, "HSE06-D3(BJ) against r²SCAN+rVV10": {"on_each_member's_sign": {"agree": 2, "disagree": 0}, "on_each_pair's_order": {"agree": 1, "disagree": 0}, "mean_difference": 0.075, "mean_absolute_difference_as_percent_of_the_mean_size": 15.3, "mean_absolute_difference_in_changes_between_members_as_percent_of_their_mean_size": 5.1}, "rev-vdW-DF2 against r²SCAN+rVV10": {"on_each_member's_sign": {"agree": 2, "disagree": 0}, "on_each_pair's_order": {"agree": 1, "disagree": 0}, "mean_difference": -0.025, "mean_absolute_difference_as_percent_of_the_mean_size": 11.2, "mean_absolute_difference_in_changes_between_members_as_percent_of_their_mean_size": 11.2}, "ωB97M-V against r²SCAN+rVV10": {"on_each_member's_sign": {"agree": 2, "disagree": 0}, "on_each_pair's_order": {"agree": 1, "disagree": 0}, "mean_difference": 0.08, "mean_absolute_difference_as_percent_of_the_mean_size": 16.3, "mean_absolute_difference_in_changes_between_members_as_percent_of_their_mean_size": 6.1}, "RPBE against r²SCAN+rVV10": {"on_each_member's_sign": {"agree": 1, "disagree": 1}, "on_each_pair's_order": {"agree": 1, "disagree": 0}, "mean_difference": -0.43, "mean_absolute_difference_as_percent_of_the_mean_size": 87.8, "mean_absolute_difference_in_changes_between_members_as_percent_of_their_mean_size": 38.8}}}]}